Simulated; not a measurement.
{"material": "P4₁2₁2 Ti₅Si₄(100) on P-3m1 La₂O₂S(0001)", "family": "metals on semiconductors and insulators", "design": {"substrate": "La2O2S", "film": "Ti5Si4", "fit": 1}, "method": "One abrupt interface between two stoichiometric slabs in vacuum, at 0 K, with the film strained to the substrate. Indices are on the axes of each space group's standard setting. Each crystal was relaxed beforehand in r²SCAN+rVV10 in VASP. The learned potential PET-MAD ranked its faces and endings, and with D3 chose the arrangement, and but for magnetic metals and some other magnets set the film's thinning and inner displacements and each slab's far face, which DFT holds as they are. r²SCAN+rVV10 in our DFT code (PAW, 480 eV, dipole correction) relaxed up to 6 Å on each side of the interface, and the same atoms of each slab alone, for up to three pairs of endings. The values are those of the pair with the highest work of separation less the cost of its two cuts, which is the potential's less what the bare slabs gain in DFT. Band edges are those of the unstrained bulk crystals in HSE06, plus any spin–orbit shift from r²SCAN in VASP, lined up by the atoms' potentials in each slab's middle, and followed to the interface along any field there.", "check_against_measurements": {"summary": "The barriers were compared with published measurements on 249 pairs, whatever face was measured and with a pair's two barriers related by its measured gap, and were 0.45 eV off for electrons and 0.53 for holes (root mean square), with the largest misses on wide gaps. Their differences between two substrates under one metal beat predicting none, though for electrons only narrowly without the gaps of over 5 eV, but those between two metals on one substrate didn't: they were 0.44 eV off against 0.38, though 70% of those measured at 0.2 eV or more had the right sign. The works were compared with those of 62 pairs, mostly from liquid drops on ceramics or glass and then raised by 28% (the median by which the solid metals' calculated surface energies exceed their liquids' measured surface tensions), and were 0.76 J/m² too high on average, most of all on nitrides, SiC and diamond, and their differences were worse than predicting none (1.04 against 0.54 J/m²). The dipole is unchecked. Where two metals' barriers were calculated to differ by 0.65 eV or more, the measured difference was typically a third of that, so a ranking of metals is the calculation's, and may not hold in real contacts. The 25 electron barriers that were calculated at 0.6 eV or less, with 1.5 eV or more for holes, were 0.5 eV too low on average. About a fifth of the library was added after this comparison: most of its magnets, ordered alloys and semimetals, every crystal of over 24 atoms, and those with Pr, Nd or a noble gas. Eleven electron barriers with those metals, seven of them Cr's, were then 0.77 eV off, or 0.43 without Cr on BN, which was 2.2 eV too low. Three more were stopped unfinished.", "properties": {"electron barrier": {"bar": "missed, with an error in a change of substrate of 0.63 eV, against a bar of 0.40 and 1.31 for predicting no change", "least_change_taken_as_resolved": "0.65 eV"}, "hole barrier": {"bar": "missed, with an error in a change of substrate of 0.80 eV, against a bar of 0.40 and 1.71 for predicting no change", "least_change_taken_as_resolved": "0.8 eV"}}, "failed": {"a barrier's change between two metals on one substrate": "an error of 0.44 eV, against a bar of 0.40 and 0.38 for predicting no change", "work of separation": "an error in a change of 1.04 J/m², against a bar of 0.45 and 0.54 for predicting no change"}}, "known_limit": "Against measurements of liquid metals on crystals with a gap, this method's works of separation did worse than predicting no change. They are those of ideal, clean faces, and can be many times the measured ones, above all on diamond, SiC and nitrides.", "warnings": ["Only those faces of Ti₅Si₄ that have small cells were tried, so it may have one of lower energy.", "Nothing tests how far the two crystals would react in time, or whether this interface could be grown. Other faces, endings or oxygen contents can give very different values."], "substrate": {"formula": "La2O2S", "space_group": "P-3m1", "lattice_lengths_A": [4.042, 4.042, 6.931], "face": "(0001)", "cells_in_the_ending": 1, "outer_planes_before_relaxing": "O, La at 0.6 Å, S at 2.6 Å", "on_the_relaxed_bare_face": "each element's outermost atom lies at a depth of 0.0 Å for O, 0.6 Å for La and 2.5 Å for S", "hse06_gap_eV": 4.08, "r2scan_rvv10_gap_without_spin_orbit_coupling_eV": 3.34, "spin_orbit_coupling_included": true, "bare_ionisation_energy_eV": 5.58, "bare_electron_affinity_eV": 1.5}, "film": {"formula": "Ti5Si4", "space_group": "P4_12_12", "lattice_lengths_A": [6.679, 6.679, 12.144], "face": "(100)", "cells_in_the_ending": 1, "outer_planes_before_relaxing": "Ti₂Si, Ti₂Si at 0.4 Å, Ti₃Si at 1.3 Å, Si₂ at 1.7 Å", "on_the_relaxed_bare_face": "each element's outermost atom lies at a depth of 0.0 Å for Si and 0.4 Å for Ti", "note": "The lattice lengths are the unstrained crystal's, and the bare levels the strained film's.", "bare_work_function_eV": 3.92}, "fit": "1 cell of Ti₅Si₄(100) on 6 of La₂O₂S(0001), with [010] along [1-100], in 84.9 Å² and 162 atoms; the film is strained by +4.8% and −0.1% in the plane and −1.3% along its normal", "values": {"electron_barrier_eV": 0.79, "hole_barrier_eV": 3.3, "work_of_separation_J_per_m2": 1.88, "shortest_distance_across_A": 1.83, "interface_dipole_eV": 1.63}, "standard_errors": {"work_of_separation_J_per_m2": 0.07, "electron_barrier_eV": 0.11, "hole_barrier_eV": 0.11, "interface_dipole_eV": 0.05, "shortest_distance_across_A": 0.04}, "definitions": {"electron_barrier_eV": "The substrate's conduction edge less the Fermi level.", "hole_barrier_eV": "The Fermi level less the substrate's valence edge.", "work_of_separation_J_per_m2": "The energy to part the interface into two relaxed slabs, with the film still strained.", "shortest_distance_across_A": "The shortest distance between an atom of the substrate and one of the film.", "interface_dipole_eV": "How far joining raises the film's levels against the substrate's, from where a common vacuum level puts them.", "standard_errors": "Rough allowances for tied endings, a field in a slab, charge in r²SCAN's bands or a semimetal's gap on the k-mesh. They aren't statistical, and leave out the method's own error."}, "search": ["the learned potential PET-MAD, with D3's dispersion, relaxed 48 placings of 3 pairs of endings, and has a work of separation of 2.10 J/m² for this one", "La₂O₂S ends, before relaxing and in one cell of its face, in O, La at 0.6 Å, S at 2.6 Å", "Ti₅Si₄ ends, before relaxing and in one cell of its face, in Ti₂Si, Ti₂Si at 0.4 Å, Ti₃Si at 1.3 Å, Si₂ at 1.7 Å", "Ti₅Si₄ is chiral, and the search may have laid it in either hand"], "other_endings": ["in the same DFT with Ti₅Si₄ ending in Si, Ti₂ at 0.3 Å, Ti₃Si at 1.3 Å, Si₂ at 1.7 Å (the cut goes through a plane of Ti₄Si, and leaves it partly filled, with Ti₂), which ranks 0.01 J/m² behind: electron barrier 1.01 eV, hole barrier 3.07 eV, dipole +1.72 eV and work of separation 1.74 J/m², with a bare work function of 4.23 eV for Ti₅Si₄ and Ti–O nearest across (its joined cell's furthest atom, of O, moved 2.23 Å; less sure, for a rearranged joined cell)", "in the same DFT with Ti₅Si₄ ending in Ti₃Si, Si₂ at 0.4 Å, TiSi₂ at 1.1 Å, Ti₂Si at 1.4 Å, which ranks 0.18 J/m² behind: electron barrier 1.22 eV, hole barrier 2.87 eV, dipole +1.14 eV and work of separation 1.70 J/m², with a bare work function of 3.85 eV for Ti₅Si₄ and Ti–O nearest across (its joined cell's furthest atom, of Ti, moved 0.45 Å)", "another pair of endings ties with the first, in this ranking or in the potential's alone, so its values could have come first"], "bonding": "shortest distance across 1.83 Å (Si–O, the film's atom first); contacts within 1.17 times their covalent radii and 0.7 Å of both atoms' shortest: Si–O 1.2 per nm² at 1.83 Å, Ti–O 4.7 per nm² at 1.90–1.97 Å, Si–La 4.7 per nm² at 3.05–3.60 Å, Ti–La 1.2 per nm² at 3.82 Å", "structure": {"cell_A": [[0.0, 7.002, 0.0], [-12.127, 0.0, 0.0], [0.0, 0.0, 46.08]], "symbols": "O La S La O O La S La O O La S La O O La S La O O La S La O O La S La O O La S La O O La S La O O La S La O O La S La O O La S La O O La S La O O La S La O O La S La O O La S La O O La S La O O La S La O O La S La O Si Ti Ti Ti Si Si Si Si Ti Ti Ti Si Si Ti Ti Ti Ti Si Si Ti Ti Ti Si Si Si Si Ti Ti Ti Si Si Ti Ti Ti Ti Si Si Ti Ti Ti Si Si Si Si Ti Ti Ti Si Si Ti Ti Ti Ti Si Si Ti Ti Ti Si Si Si Si Ti Ti Ti Si Si Ti Ti Ti Ti Si", "substrate_atoms": 90, "positions_from_the_learned_potential_A": [[-8.09, 2.33, 6.61], [-6.07, 1.16, 7.18], [-8.09, 0.0, 9.15], [-8.09, 2.33, 11.1], [-6.06, 1.17, 11.74], [-8.08, 2.33, 13.52], [-6.06, 1.17, 14.15], [-8.08, 0.0, 16.09], [-8.08, 2.33, 18.03], [-6.06, 1.17, 18.67], [-8.08, 2.33, 20.45], [-6.08, 1.16, 21.04], [-8.05, 6.88, 23.09], [-8.17, 2.2, 24.81], [-6.09, 1.01, 25.55], [-10.11, 5.83, 6.61], [-8.09, 4.66, 7.18], [-10.11, 3.5, 9.15], [-10.11, 5.83, 11.1], [-8.08, 4.67, 11.74], [-10.11, 5.83, 13.52], [-8.08, 4.67, 14.15], [-10.11, 3.5, 16.09], [-10.11, 5.83, 18.03], [-8.08, 4.67, 18.67], [-10.11, 5.83, 20.45], [-8.09, 4.67, 21.05], [-10.1, 3.58, 23.07], [-10.05, 5.91, 25.17], [-7.98, 4.44, 25.83], [-4.05, 2.33, 6.61], [-2.03, 1.16, 7.18], [-4.05, 0.0, 9.15], [-4.05, 2.33, 11.1], [-2.02, 1.17, 11.74], [-4.04, 2.33, 13.52], [-2.02, 1.17, 14.15], [-4.04, 0.0, 16.09], [-4.04, 2.33, 18.03], [-2.02, 1.17, 18.67], [-4.04, 2.33, 20.45], [-2.01, 1.18, 21.04], [-4.13, 6.99, 23.01], [-4.06, 2.26, 24.89], [-1.93, 1.29, 25.63], [-6.07, 5.83, 6.61], [-4.05, 4.66, 7.18], [-6.07, 3.5, 9.15], [-6.07, 5.83, 11.1], [-4.04, 4.67, 11.74], [-6.06, 5.83, 13.52], [-4.04, 4.67, 14.15], [-6.06, 3.5, 16.09], [-6.06, 5.83, 18.03], [-4.04, 4.67, 18.67], [-6.06, 5.83, 20.45], [-4.04, 4.66, 21.04], [-6.08, 3.47, 23.06], [-6.02, 5.66, 25.07], [-3.92, 4.59, 25.47], [-0.01, 2.33, 6.61], [-10.11, 1.16, 7.18], [-0.0, 0.0, 9.15], [-0.01, 2.33, 11.1], [-10.11, 1.17, 11.74], [-0.0, 2.33, 13.52], [-10.11, 1.17, 14.15], [0.0, 0.0, 16.09], [-0.0, 2.33, 18.03], [-10.11, 1.17, 18.67], [-0.0, 2.33, 20.45], [-10.11, 1.17, 21.05], [-12.1, 0.07, 23.01], [-12.06, 2.48, 24.98], [-10.24, 1.17, 25.46], [-2.03, 5.83, 6.61], [-0.01, 4.66, 7.18], [-2.03, 3.5, 9.15], [-2.03, 5.83, 11.1], [-0.0, 4.67, 11.74], [-2.02, 5.83, 13.52], [-0.0, 4.67, 14.15], [-2.02, 3.5, 16.09], [-2.02, 5.83, 18.03], [-0.0, 4.67, 18.67], [-2.02, 5.83, 20.45], [-12.13, 4.68, 21.06], [-2.01, 3.51, 23.02], [-2.05, 5.98, 24.69], [-0.05, 4.95, 25.54], [-4.3, 0.81, 39.47], [-9.81, 6.67, 39.47], [-10.98, 2.81, 39.05], [-5.13, 5.35, 39.31], [-5.86, 2.57, 39.24], [-0.06, 0.38, 39.07], [-1.23, 4.18, 38.57], [-7.42, 6.35, 38.63], [-8.26, 1.82, 38.4], [-2.6, 6.54, 38.06], [-3.56, 3.05, 38.26], [-9.21, 4.54, 38.23], [-10.47, 0.89, 37.43], [-6.73, 4.09, 37.36], [-5.59, 0.54, 37.12], [-11.62, 5.45, 37.15], [-0.69, 2.02, 37.2], [-4.41, 5.08, 36.93], [-3.11, 1.59, 36.29], [-9.69, 3.01, 36.27], [-8.57, 6.6, 36.18], [-2.14, 4.26, 36.08], [-1.37, 6.89, 35.86], [-7.27, 2.09, 35.9], [-6.14, 5.53, 35.3], [-12.01, 3.36, 35.22], [-11.24, 0.75, 35.01], [-4.79, 3.09, 34.96], [-3.71, 6.49, 34.9], [-10.27, 5.08, 34.86], [-8.96, 1.62, 34.23], [-0.59, 5.5, 33.96], [-1.75, 1.96, 33.94], [-7.83, 4.11, 33.94], [-6.63, 0.56, 33.91], [-2.92, 4.45, 33.64], [-4.22, 0.99, 32.99], [-9.76, 6.58, 32.95], [-10.83, 2.97, 32.91], [-5.18, 5.32, 32.81], [-5.95, 2.72, 32.64], [-0.06, 0.51, 32.58], [-1.17, 3.98, 31.99], [-7.44, 6.22, 31.98], [-8.21, 1.83, 31.8], [-2.51, 6.46, 31.67], [-3.62, 3.08, 31.63], [-9.16, 4.49, 31.58], [-10.47, 0.91, 30.91], [-6.72, 4.16, 30.69], [-5.55, 0.59, 30.7], [-11.62, 5.45, 30.63], [-0.68, 1.94, 30.59], [-4.39, 5.15, 30.36], [-3.13, 1.49, 29.78], [-9.7, 2.96, 29.65], [-8.55, 6.61, 29.65], [-2.15, 4.18, 29.54], [-1.34, 6.78, 29.27], [-7.22, 2.08, 29.45], [-6.14, 5.68, 28.61], [-12.02, 3.16, 28.5], [-11.18, 0.63, 28.39], [-4.84, 3.15, 28.67], [-3.68, 6.47, 28.33], [-10.27, 5.16, 28.3], [-8.73, 1.52, 27.75], [-0.63, 5.22, 27.35], [-1.92, 1.75, 27.5], [-7.81, 4.01, 27.68], [-6.22, 0.97, 27.43], [-3.09, 4.25, 27.03]], "relaxed_positions_A": [[-8.09, 2.33, 6.61], [-6.07, 1.16, 7.18], [-8.09, 0.0, 9.15], [-8.09, 2.33, 11.1], [-6.06, 1.17, 11.74], [-8.08, 2.33, 13.52], [-6.06, 1.17, 14.15], [-8.08, 0.0, 16.09], [-8.08, 2.33, 18.03], [-6.06, 1.17, 18.67], [-8.08, 2.33, 20.45], [-6.07, 1.16, 21.07], [-8.06, 6.9, 23.07], [-8.15, 2.22, 24.86], [-6.12, 1.0, 25.58], [-10.11, 5.83, 6.61], [-8.09, 4.66, 7.18], [-10.11, 3.5, 9.15], [-10.11, 5.83, 11.1], [-8.08, 4.67, 11.74], [-10.11, 5.83, 13.52], [-8.08, 4.67, 14.15], [-10.11, 3.5, 16.09], [-10.11, 5.83, 18.03], [-8.08, 4.67, 18.67], [-10.11, 5.83, 20.45], [-8.09, 4.67, 21.09], [-10.1, 3.57, 23.06], [-10.08, 5.91, 25.19], [-8.01, 4.46, 25.85], [-4.05, 2.33, 6.61], [-2.03, 1.16, 7.18], [-4.05, 0.0, 9.15], [-4.05, 2.33, 11.1], [-2.02, 1.17, 11.74], [-4.04, 2.33, 13.52], [-2.02, 1.17, 14.15], [-4.04, 0.0, 16.09], [-4.04, 2.33, 18.03], [-2.02, 1.17, 18.67], [-4.04, 2.33, 20.45], [-2.01, 1.18, 21.08], [-4.13, 6.99, 23.0], [-4.07, 2.25, 24.93], [-1.96, 1.25, 25.57], [-6.07, 5.83, 6.61], [-4.05, 4.66, 7.18], [-6.07, 3.5, 9.15], [-6.07, 5.83, 11.1], [-4.04, 4.67, 11.74], [-6.06, 5.83, 13.52], [-4.04, 4.67, 14.15], [-6.06, 3.5, 16.09], [-6.06, 5.83, 18.03], [-4.04, 4.67, 18.67], [-6.06, 5.83, 20.45], [-4.04, 4.66, 21.07], [-6.08, 3.48, 23.05], [-6.04, 5.66, 25.08], [-3.97, 4.62, 25.53], [-0.01, 2.33, 6.61], [-10.11, 1.16, 7.18], [-0.0, 0.0, 9.15], [-0.01, 2.33, 11.1], [-10.11, 1.17, 11.74], [0.0, 2.33, 13.52], [-10.11, 1.17, 14.15], [0.0, 0.0, 16.09], [0.0, 2.33, 18.03], [-10.11, 1.17, 18.67], [0.0, 2.33, 20.45], [-10.11, 1.17, 21.09], [-12.09, 0.06, 22.99], [-12.09, 2.46, 25.01], [-10.22, 1.18, 25.46], [-2.03, 5.83, 6.61], [-0.01, 4.66, 7.18], [-2.03, 3.5, 9.15], [-2.03, 5.83, 11.1], [0.0, 4.67, 11.74], [-2.02, 5.83, 13.52], [0.0, 4.67, 14.15], [-2.02, 3.5, 16.09], [-2.02, 5.83, 18.03], [0.0, 4.67, 18.67], [-2.02, 5.83, 20.45], [-12.12, 4.68, 21.09], [-2.02, 3.5, 23.01], [-2.04, 5.97, 24.74], [-0.02, 4.93, 25.54], [-4.28, 0.81, 39.52], [-9.79, 6.67, 39.53], [-10.95, 2.81, 39.11], [-5.1, 5.35, 39.37], [-5.84, 2.57, 39.3], [-0.04, 0.38, 39.12], [-1.21, 4.18, 38.62], [-7.39, 6.35, 38.69], [-8.23, 1.82, 38.46], [-2.58, 6.54, 38.12], [-3.53, 3.05, 38.31], [-9.19, 4.54, 38.29], [-10.45, 0.9, 37.49], [-6.71, 4.09, 37.41], [-5.57, 0.54, 37.18], [-11.6, 5.45, 37.21], [-0.67, 2.03, 37.25], [-4.39, 5.08, 36.98], [-3.09, 1.59, 36.34], [-9.67, 3.01, 36.33], [-8.55, 6.6, 36.24], [-2.11, 4.26, 36.13], [-1.35, 6.89, 35.91], [-7.24, 2.09, 35.95], [-6.12, 5.53, 35.36], [-11.99, 3.36, 35.28], [-11.22, 0.75, 35.07], [-4.76, 3.09, 35.02], [-3.69, 6.49, 34.96], [-10.25, 5.08, 34.91], [-8.94, 1.62, 34.29], [-0.56, 5.5, 34.02], [-1.72, 1.96, 34.0], [-7.8, 4.11, 33.99], [-6.6, 0.56, 33.97], [-2.89, 4.45, 33.7], [-4.19, 0.99, 33.04], [-9.74, 6.58, 33.01], [-10.81, 2.97, 32.97], [-5.15, 5.32, 32.87], [-5.93, 2.72, 32.7], [-0.03, 0.51, 32.64], [-1.14, 3.97, 32.04], [-7.42, 6.23, 32.03], [-8.19, 1.84, 31.85], [-2.47, 6.47, 31.72], [-3.6, 3.07, 31.66], [-9.14, 4.49, 31.62], [-10.45, 0.92, 30.97], [-6.69, 4.17, 30.76], [-5.52, 0.59, 30.73], [-11.6, 5.46, 30.72], [-0.65, 1.92, 30.63], [-4.36, 5.16, 30.42], [-3.13, 1.46, 29.8], [-9.68, 2.96, 29.67], [-8.5, 6.63, 29.66], [-2.12, 4.16, 29.59], [-1.29, 6.77, 29.33], [-7.18, 2.1, 29.5], [-6.11, 5.7, 28.68], [-12.02, 3.14, 28.52], [-11.15, 0.64, 28.42], [-4.81, 3.18, 28.72], [-3.62, 6.39, 28.33], [-10.28, 5.15, 28.38], [-8.67, 1.55, 27.8], [-0.66, 5.21, 27.38], [-1.93, 1.68, 27.5], [-7.83, 4.06, 27.72], [-6.14, 0.97, 27.49], [-3.02, 4.16, 27.03]], "largest_force_eV_per_A": 0.055}, "run_times": ["structure search with the learned potential PET-MAD and D3 (162 atoms): 286 s on 16 vCPUs (Intel Xeon).", "r²SCAN+rVV10 potentials and edges of a bulk crystal in our DFT code (5 atoms): 5 s on 16 vCPUs (AMD EPYC).", "HSE06 band edges of a bulk crystal in our DFT code (5 atoms): 8 s on 16 vCPUs (AMD EPYC).", "r²SCAN+rVV10 relaxation of a slab in our DFT code, 7 runs (72 to 162 atoms): 79 to 573 s each on 16 vCPUs (AMD EPYC, Intel Xeon).", "r²SCAN+rVV10 single point of a slab in our DFT code, 3 runs (162 atoms): 201 to 584 s each on 60 vCPUs (AMD EPYC, Intel Xeon).", "r²SCAN+rVV10 single point of a slab in our DFT code, 4 runs (72 to 90 atoms): 94 to 160 s each on 16 vCPUs (AMD EPYC, Intel Xeon)."]}